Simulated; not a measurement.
{"formula": "RbTaWO6", "space_group": "Ima2", "property": "orbital make-up of the electronic states", "method": {"name": "r²SCAN, with Löwdin's projections of the states", "program": "our DFT code", "known_error": "In our tests on 61 crystals, our DFT code and VASP agreed within 0.05 eV on a centre and 1 point on a share nine times in ten, but another choice of orbitals often changes a share by 10 to 60% of itself, and typically moves a centre by 0.1 eV, or by 0.3 for an early metal's d and 0.7 for a metal's p."}, "notes": ["Our DFT code projects the states on free atoms' orbitals, made orthogonal by Löwdin's method, and our own script averages over energy, so counts and shares are approximate.", "A shell's centre is the mean energy of the middle 80% of its filled states, over all its element's atoms, and its marks are the means around their 10% and 90% points. Its count includes its share of the bonds, so a formally empty shell has one too.", "What a shell has below the lowest energy that is counted, as in the 2s bands of N, O and F, is left out, so its count can be short.", "Energies are from the valence-band top, and states are counted down to −12 eV, or −17 for Rb 4p. A shell may have gaps between its marks, so its centre is a mean and needn't be a level. Weight in a distant band can pull a mark far out, and the centre too.", "The shares of the highest filled and the lowest empty state are means over any states that are degenerate with them. Those within 0.3 eV can differ, since a flatter band nearby can outweigh that state.", "The rest of the states lies in shells that aren't named, such as most elements' outer s, or in no orbital, as between the atoms. Most metals' empty p shells aren't projected on, so their neighbours' counts and shares take in part of that weight.", "These states are calculated without spin–orbit coupling, which would split Rb 4p, Ta 5d and W 5d.", "The remaining notes are on the crystal's structure and ground state.", "In a wide-gap oxide of Ti, V, Nb, Ta, Mo or W, the gap in r²SCAN is typically 0 to 15% below the measured edge of absorption, by our tests."], "values": {"filled_shells": {"Rb 4p": {"electrons_per_atom": 6.0, "centre_eV": -8.85, "lower_mark_eV": -8.9, "upper_mark_eV": -8.8}, "Ta 5d": {"electrons_per_atom": 2.3, "centre_eV": -3.39, "lower_mark_eV": -5.3, "upper_mark_eV": -1.5}, "W 5d": {"electrons_per_atom": 3.0, "centre_eV": -4.16, "lower_mark_eV": -5.6, "upper_mark_eV": -2.1}, "O 2p": {"electrons_per_atom": 4.9, "centre_eV": -2.22, "lower_mark_eV": -4.9, "upper_mark_eV": -0.4}}, "shares_within_0.3_eV_of_the_valence_band_top_percent": {"O 2p": 97, "Ta 5d": 1, "the rest": 2}, "shares_within_0.3_eV_of_the_conduction_band_bottom_percent": {"W 5d": 52, "O 2p": 24, "Ta 5d": 19, "the rest": 5}, "shares_of_the_highest_filled_state_percent": {"O 2p": 99, "the rest": 1}, "shares_of_the_lowest_empty_state_percent": {"W 5d": 50, "Ta 5d": 26, "O 2p": 21, "the rest": 4}}, "structure": {"cell": {"a": 7.336, "b": 10.176, "c": 7.536}, "sites": [["Rb", "4b", 0.25, 0.1384, 0], ["Ta", "4a", 0, 0, 0.4301], ["W", "4b", 0.25, 0.7414, 0.21], ["O", "4b", 0.25, 0.0674, 0.4184], ["O", "4b", 0.25, 0.6793, 0.4293], ["O", "8c", 0.0691, 0.6285, 0.1109], ["O", "8c", 0.0692, 0.6294, 0.7408]], "relaxed_in": "r²SCAN", "starting_structure": "a guess, made by putting other elements into another crystal's structure, and relaxing or resizing it with learned potentials"}, "ground_state": {"method": "r²SCAN", "program": "our DFT code", "energy_above_hull_meV_per_atom": 0, "magnetic_order": "none"}, "notes_on_the_results": {"notes": ["The highest energy at which Rb 4p holds most of the states is −8.78 eV, and the next band begins 2.95 eV above that."]}, "run_times": {"this_property": ["Our DFT code, r²SCAN single point with density of states (18 atoms, 5×5×5 k-mesh, 11×11×11 k-mesh for the density of states): 64 s on 16 vCPUs (AMD EPYC)."]}}